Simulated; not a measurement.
{"material": "amorphous Si₄₇Mg₃₁Y₂₂ oxide", "family": "silicate, aluminate and oxynitride glasses", "design": {"Al": 0, "Mg": 31, "Sr": 0, "La": 0, "Y": 22, "Sc": 0, "Ta": 0, "Ti": 0, "nitrogen": 0}, "nominal_atomic_percent": {"Si": 18.22, "Mg": 12.02, "Y": 8.53, "O": 61.24}, "method": "One small cell of this glass, which a learned potential quenched from the melt. r²SCAN in the DFT code relaxed the atoms without spin, in a cell whose volume the potential had set, and HSE06 was run on the result. A gap lies between a cell's highest filled and lowest empty levels at Γ, so tail and defect states count. The formation energy is from the elements' crystals and O₂ and N₂ molecules, with no correction. The quench is many orders of magnitude faster than any real melt's, and the glass has no hydrogen or pores, so a deposited film may be denser or lighter. This composition may crystallise or unmix when it is really melted.", "check_against_measurements": "None of these values has been checked against measurements.", "atoms_in_the_cell": {"Mg": 10, "O": 49, "Si": 15, "Y": 6}, "shows_crystalline_order": false, "formation_energy_ev_per_atom": -3.123, "r2scan_gap_ev": 4.491, "hse06_gap_ev": 5.588, "relaxation": {"converged": true, "steps": 6, "energy_change_ev": -0.077, "largest_force_left_ev_per_angstrom": 0.056}, "structure_from_the_learned_potential": {"cubic_cell_side_angstrom": 10.096, "positions_angstrom": {"Mg": [[1.438, 7.588, 1.048], [5.869, 0.392, 9.918], [6.896, 6.541, 4.76], [0.275, 9.791, 5.632], [6.774, 8.838, 2.942], [6.195, 3.666, 8.127], [7.836, 6.766, 7.517], [0.613, 1.285, 2.696], [4.862, 3.563, 1.412], [1.92, 0.081, 9.487]], "O": [[6.849, 8.526, 0.891], [1.441, 8.697, 6.751], [3.866, 7.486, 7.011], [6.468, 7.622, 6.421], [0.694, 3.34, 3.367], [1.831, 9.596, 1.324], [8.627, 1.643, 2.058], [6.844, 0.554, 3.745], [7.703, 0.632, 9.094], [5.44, 8.829, 8.605], [5.594, 5.378, 0.83], [6.502, 5.721, 8.543], [5.078, 9.778, 6.092], [7.695, 3.165, 6.963], [3.003, 1.358, 7.079], [2.925, 4.017, 1.012], [4.445, 9.596, 1.092], [8.267, 5.631, 5.889], [5.465, 1.697, 8.269], [3.344, 6.989, 1.877], [3.425, 9.03, 3.512], [10.016, 3.504, 5.976], [9.472, 8.359, 1.358], [1.305, 3.775, 8.929], [8.125, 6.248, 0.476], [8.208, 7.621, 3.589], [5.513, 7.45, 3.481], [4.166, 3.795, 7.884], [3.204, 6.439, 4.407], [5.678, 4.937, 5.265], [0.095, 9.383, 3.721], [0.726, 6.839, 2.869], [8.676, 9.949, 6.741], [5.141, 2.341, 5.237], [1.851, 6.116, 7.621], [3.085, 1.898, 9.537], [7.422, 3.722, 9.857], [1.159, 1.389, 4.988], [4.385, 3.986, 3.221], [0.812, 6.132, 10.043], [6.054, 1.848, 1.409], [2.573, 8.245, 9.177], [0.908, 2.199, 0.839], [2.384, 3.864, 5.191], [6.913, 3.187, 3.528], [0.09, 0.407, 8.926], [8.6, 8.236, 8.9], [9.431, 5.111, 7.993], [3.025, 1.294, 2.809]], "Si": [[9.692, 7.996, 3.048], [3.216, 9.957, 2.098], [3.911, 7.442, 3.376], [1.023, 3.02, 4.922], [8.843, 9.828, 8.36], [5.515, 3.638, 4.301], [0.821, 5.328, 8.705], [8.253, 7.86, 0.419], [5.249, 8.464, 7.032], [2.054, 3.039, 0.107], [3.91, 2.187, 8.079], [7.112, 1.77, 2.663], [2.326, 7.747, 7.647], [8.811, 4.325, 6.62], [6.95, 5.253, 10.05]], "Y": [[3.451, 0.883, 5.023], [4.786, 7.53, 0.195], [2.221, 4.96, 2.967], [6.796, 1.116, 6.165], [3.682, 5.245, 6.234], [8.971, 2.172, 10.076]]}}, "structure_relaxed_by_dft": {"cubic_cell_side_angstrom": 10.096, "positions_angstrom": {"Mg": [[1.448, 7.601, 1.036], [5.873, 0.421, 9.914], [6.886, 6.52, 4.749], [0.27, 9.772, 5.613], [6.786, 8.826, 2.946], [6.194, 3.689, 8.08], [7.844, 6.755, 7.506], [0.668, 1.254, 2.686], [4.87, 3.586, 1.42], [1.911, 0.102, 9.506]], "O": [[6.869, 8.524, 0.907], [1.444, 8.7, 6.739], [3.864, 7.498, 7.021], [6.47, 7.621, 6.422], [0.706, 3.315, 3.36], [1.842, 9.604, 1.33], [8.644, 1.627, 2.084], [6.871, 0.551, 3.751], [7.701, 0.63, 9.108], [5.441, 8.836, 8.615], [5.6, 5.391, 0.81], [6.506, 5.717, 8.521], [5.085, 9.781, 6.112], [7.687, 3.176, 6.937], [2.99, 1.377, 7.083], [2.924, 4.011, 1.021], [4.454, 9.626, 1.115], [8.277, 5.64, 5.885], [5.46, 1.714, 8.26], [3.336, 7.008, 1.87], [3.405, 9.031, 3.523], [10.006, 3.49, 5.956], [9.479, 8.35, 1.35], [1.334, 3.79, 8.932], [8.118, 6.248, 0.451], [8.206, 7.591, 3.575], [5.496, 7.459, 3.478], [4.158, 3.807, 7.866], [3.19, 6.433, 4.404], [5.662, 4.92, 5.291], [0.076, 9.366, 3.704], [0.726, 6.824, 2.865], [8.673, 9.939, 6.748], [5.134, 2.337, 5.248], [1.83, 6.135, 7.62], [3.112, 1.911, 9.541], [7.41, 3.726, 9.845], [1.165, 1.368, 4.986], [4.392, 3.982, 3.227], [0.804, 6.143, 10.047], [6.082, 1.865, 1.419], [2.555, 8.261, 9.182], [0.919, 2.167, 0.81], [2.381, 3.84, 5.192], [6.923, 3.177, 3.566], [0.086, 0.396, 8.939], [8.589, 8.236, 8.887], [9.437, 5.095, 7.993], [3.01, 1.295, 2.82]], "Si": [[9.69, 7.968, 3.039], [3.213, 9.966, 2.116], [3.891, 7.446, 3.374], [1.021, 2.992, 4.91], [8.837, 9.835, 8.365], [5.516, 3.635, 4.314], [0.816, 5.333, 8.713], [8.264, 7.855, 0.411], [5.256, 8.464, 7.049], [2.065, 3.038, 0.105], [3.908, 2.201, 8.066], [7.128, 1.777, 2.68], [2.319, 7.76, 7.651], [8.81, 4.322, 6.606], [6.946, 5.257, 10.026]], "Y": [[3.45, 0.877, 5.031], [4.794, 7.55, 0.246], [2.195, 4.951, 2.974], [6.795, 1.123, 6.135], [3.651, 5.253, 6.232], [8.952, 2.168, 0.011]]}}, "run_times": ["a learned potential's quench at 7 K/ps in LAMMPS, 4 melts to a run, 4 runs (400 atoms): 3,030 to 3,081 s each on 4 vCPUs (AMD EPYC).", "a learned potential's quench of 6 small cells in LAMMPS (80 atoms): 273 s on 4 vCPUs (AMD EPYC).", "r²SCAN relaxation, 6 runs (80 atoms): 16 to 39 s each on 16 vCPUs (AMD EPYC, Intel Xeon).", "r²SCAN single point, 6 runs (80 atoms): 5 to 9 s each on 16 vCPUs (AMD EPYC).", "HSE06 single point, 6 runs (80 atoms): 11 to 26 s each on 16 vCPUs (AMD EPYC, Intel Xeon)."]}